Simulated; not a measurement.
{"series": "On surfaces of ZrF₄, a metal atom takes 1 PMe₃", "what_changes": "the face or the site", "about": "These values are gathered from the members' own records, and the series may have further members that aren't given here. A pair of members is compared in the methods that have both. The methods disagree on it if two put it in opposite orders, each by more than any stated margin, and it's otherwise too close to tell if one is within that margin. Signs are counted likewise. A percentage is null where the mean size is within the margin. Agreement between methods doesn't show that they're right.", "quantities": [{"quantity": "the energy to take up the last ligand, in eV", "methods_and_checks": ["A model of a step in thermal atomic layer etching. Materials and reagents are varied systematically, so this pair needn't be a known or workable etch. Each value is the energy of its equation's right side less the left, so a large positive one is a very unfavourable step. What isn't in square brackets is a gas. Each gas is the one written molecule, though some would condense or form dimers, as those of Al and Ga do strongly. Plane-wave PAW DFT, with no zero-point terms. Learned potentials proposed the structures, r²SCAN+rVV10 converged them, and any other method is a single point on those. RPBE has no dispersion term, so can put a state that dispersion binds, as it does a large adsorbed molecule, far too high. This sort of step hasn't been checked against measurements on surfaces. With two or more ligands on the atom, one search alone can miss a far lower form. "], "members": [{"member": "amorphous ZrF₄", "note": "[surface] + PMe₃ → [Zr with 1 PMe₃]. PMe₃ is trimethylphosphine. Its own record lists a doubt.", "r²SCAN+rVV10": -1.5, "HSE06-D3(BJ)": -1.54, "rev-vdW-DF2": -1.28, "RPBE": -0.43, "ωB97M-V": -1.42}, {"member": "β-ZrF₄(-111)", "note": "[surface] + PMe₃ → [Zr with 1 PMe₃]. PMe₃ is trimethylphosphine.", "HSE06-D3(BJ)": -1.26, "rev-vdW-DF2": -1.03, "RPBE": -0.23, "ωB97M-V": -1.15}, {"member": "β-ZrF₄(100)", "note": "[surface] + PMe₃ → [Zr with 1 PMe₃]. PMe₃ is trimethylphosphine.", "r²SCAN+rVV10": -1.68, "HSE06-D3(BJ)": -1.72, "rev-vdW-DF2": -1.44, "RPBE": -0.58, "ωB97M-V": -1.6}, {"member": "β-ZrF₄(100) with one added ZrF₄ unit", "note": "[surface] + PMe₃ → [Zr with 1 PMe₃]. It starts from a rebuilt surface, 0.06 eV below the prepared one in r²SCAN+rVV10, in which the Zr atom has 6 F as neighbours. HSE06-D3(BJ), rev-vdW-DF2 and above all RPBE put the prepared surface below the rebuilt one, which shifts their values wherever only one side is rebuilt. PMe₃ is trimethylphosphine. By a learned potential, the surface with 1 PMe₃ on its Zr atom is metastable by about 1.6 eV.", "r²SCAN+rVV10": -1.43, "HSE06-D3(BJ)": -1.62, "rev-vdW-DF2": -1.42, "ωB97M-V": -1.32}]}, {"quantity": "the energy for the atom to leave with its ligands, in eV", "methods_and_checks": ["A model of a step in thermal atomic layer etching. Materials and reagents are varied systematically, so this pair needn't be a known or workable etch. Each value is the energy of its equation's right side less the left, so a large positive one is a very unfavourable step. What isn't in square brackets is a gas. Each gas is the one written molecule, though some would condense or form dimers, as those of Al and Ga do strongly. Plane-wave PAW DFT, with no zero-point terms. Learned potentials proposed the structures, r²SCAN+rVV10 converged them, and any other method is a single point on those. RPBE has no dispersion term, so can put a state that dispersion binds, as it does a large adsorbed molecule, far too high. This sort of step hasn't been checked against measurements on surfaces. With two or more ligands on the atom, one search alone can miss a far lower form. "], "members": [{"member": "amorphous ZrF₄", "note": "[Zr with 1 PMe₃] → [vacancy] + ZrF₄(PMe₃). Its own record lists a doubt.", "r²SCAN+rVV10": 3.56, "HSE06-D3(BJ)": 3.36, "rev-vdW-DF2": 2.89, "ωB97M-V": 3.53}, {"member": "β-ZrF₄(-111)", "note": "[Zr with 1 PMe₃] → [vacancy] + ZrF₄(PMe₃).", "r²SCAN+rVV10": 3.08, "HSE06-D3(BJ)": 2.76, "rev-vdW-DF2": 2.27, "RPBE": 0.24, "ωB97M-V": 3.03}, {"member": "β-ZrF₄(100)", "note": "[Zr with 1 PMe₃] → [vacancy] + ZrF₄(PMe₃).", "r²SCAN+rVV10": 4.21, "HSE06-D3(BJ)": 3.9, "rev-vdW-DF2": 3.22, "RPBE": 0.72, "ωB97M-V": 4.23}, {"member": "β-ZrF₄(100) with one added ZrF₄ unit", "note": "[Zr with 1 PMe₃] → [vacancy] + ZrF₄(PMe₃). It starts from a rebuilt surface, 0.06 eV below the prepared one in r²SCAN+rVV10, in which the Zr atom has 6 F as neighbours. HSE06-D3(BJ), rev-vdW-DF2 and above all RPBE put the prepared surface below the rebuilt one, which shifts their values wherever only one side is rebuilt. By a learned potential, the surface with 1 PMe₃ on its Zr atom is metastable by about 1.6 eV.", "r²SCAN+rVV10": 2.62, "HSE06-D3(BJ)": 2.25, "rev-vdW-DF2": 1.85, "RPBE": -0.12, "ωB97M-V": 2.58}]}, {"quantity": "the energy of the whole removal from this site, in eV", "methods_and_checks": ["A model of a step in thermal atomic layer etching. Materials and reagents are varied systematically, so this pair needn't be a known or workable etch. Each value is the energy of its equation's right side less the left, so a large positive one is a very unfavourable step. What isn't in square brackets is a gas. Each gas is the one written molecule, though some would condense or form dimers, as those of Al and Ga do strongly. Plane-wave PAW DFT, with no zero-point terms. Learned potentials proposed the structures, r²SCAN+rVV10 converged them, and any other method is a single point on those. RPBE has no dispersion term, so can put a state that dispersion binds, as it does a large adsorbed molecule, far too high. This sort of step hasn't been checked against measurements on surfaces. With two or more ligands on the atom, one search alone can miss a far lower form. "], "members": [{"member": "amorphous ZrF₄", "note": "[surface] + PMe₃ → [vacancy] + ZrF₄(PMe₃). Its own record lists a doubt.", "r²SCAN+rVV10": 2.06, "HSE06-D3(BJ)": 1.82, "rev-vdW-DF2": 1.6, "ωB97M-V": 2.11}, {"member": "β-ZrF₄(-111)", "note": "[surface] + PMe₃ → [vacancy] + ZrF₄(PMe₃).", "r²SCAN+rVV10": 1.83, "HSE06-D3(BJ)": 1.51, "rev-vdW-DF2": 1.23, "RPBE": 0.01, "ωB97M-V": 1.88}, {"member": "β-ZrF₄(100)", "note": "[surface] + PMe₃ → [vacancy] + ZrF₄(PMe₃).", "r²SCAN+rVV10": 2.53, "HSE06-D3(BJ)": 2.19, "rev-vdW-DF2": 1.77, "RPBE": 0.13, "ωB97M-V": 2.63}, {"member": "β-ZrF₄(100) with one added ZrF₄ unit", "note": "[surface] + PMe₃ → [vacancy] + ZrF₄(PMe₃). It starts from a rebuilt surface, 0.06 eV below the prepared one in r²SCAN+rVV10, in which the Zr atom has 6 F as neighbours. HSE06-D3(BJ), rev-vdW-DF2 and above all RPBE put the prepared surface below the rebuilt one, which shifts their values wherever only one side is rebuilt.", "r²SCAN+rVV10": 1.18, "ωB97M-V": 1.26}]}]}